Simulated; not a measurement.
{"property": "local vibrational modes of a defect", "host": "bixbyite In₂O₃", "formula": "In2O3", "defect": "C on a site of O paired with F on a site of O", "symbol": "C_O–F_O", "charge": "-1", "space_group_of_the_host": "Ia-3", "series": ["Local modes of C on a site of O paired with another defect, in bixbyite In₂O₃", "Local modes of C_O–F_O in bixbyite In₂O₃, by charge", "Local modes of C_O–F_O(-1) across hosts"], "method": "Every value is calculated by DFT, and not measured, in the plane-wave PAW program VASP 6.6.1, and is in the meta-GGA r²SCAN unless it's under another method's name. The cell has 80 sites, on the lattice of r²SCAN in our DFT code, with one mean-value k-point, a cutoff of 500 eV and the PAW files C_GW_new, F_GW_new, In_d and O_GW_new. Its charge has a uniform background, and its forces no correction for that. Each run began with a rough one in PBEsol, from neutral atoms, whose mismatch in charge can set off a BRMIX warning there. The form and spin that it starts from were the lowest at this charge in HSE06, in a search of many sites, shapes and spins in our DFT code, on an earlier build, in which this charge is stable for some Fermi levels. That leaves out states whose carrier spreads into the host's bands. Such a search misses a lower form in about 4% of cases. r²SCAN relaxed that start, and moved each light atom (C#1 and F#2) by ±0.02 Å along three axes. The other force constants began as the perfect supercell's in r²SCAN, with guessed springs for new bonds. Those that a local mode needs were then calculated, by further moves along it, until at least 95% of it lay along calculated moves. That analysis is by our own code. To compare methods, the screened hybrid HSE06 and the GGAs PBEsol and RPBE were each set to relax the defect in that cell, and to move it there along the highest of those modes, up to three (only the highest of a degenerate set), allowing for a small change in their shape. All keep that one lattice. Each method's own would change its values. There is no dispersion term, spin–orbit coupling, temperature or zero-point expansion of the lattice.", "lab_check": "For modes of heavier atoms, r²SCAN passed a check against 45 measured lines in semiconductors, with none in an oxide. It found no mode for one. Its harmonic values of the rest were 2.0% off on average and 9% at worst, and its changes between defects in one host were 8% off, with the right sign in 269 of the 270 that were over 3%. HSE06 was about 2% off, and PBEsol and RPBE 3 to 4% too low. Over both H and heavier atoms, 45 isotope shifts were 4.6% off. Most of the measured lines were read in abstracts, reviews and tables, and no mode in a gap of the host's bands was among them.", "known_error": "In 95 defects in oxides, nitrides and other crystals with wide gaps, a cell of about twice this size changed local modes by 0.5% on average and 2.6% at most, but for one that relaxed otherwise. A 2×2×2 k-mesh changed those of about 120 defects by 0.2% on average and 3% at most. Harder PAW files at 950 eV changed 115 defects' modes by 0.5% on average and 7% at most. Moving every atom changed three defects' by at most 0.2%. A mode near a band's edge can count as local in one cell and not in another, and one can be missed if it's weakly localised, above all in a gap, or if it lies mostly on a displaced neighbour. Under 1,000 cm⁻¹ HSE06's values, which come from its forces, are now and then rough. ", "definitions": "A local mode here lies outside the perfect crystal's phonon bands (over 1% above their top, or in a gap and 2.5% clear of them), and has at least 30% of its kinetic energy on the light atoms and their neighbours. The defect's other atoms may have modes of their own, which are given apart, and only where they were calculated and lie over 2% above the bands. The point group is that of the atoms within about 3 Å of the defect, to 0.05 Å. Modes that it makes degenerate are given as one, at their mean, since the cell's shape and its k-points can split them, and can lower the point group too. Wavenumbers are harmonic unless they're called anharmonic, and are for each element's commonest isotope. Whether a mode shows in infrared absorption or Raman scattering isn't calculated. A light atom's force constants and own wavenumbers are with every other atom held, along its three principal axes, and aren't lines of a spectrum. Its quartiles are those of the wavenumbers among which its kinetic energy along that axis is shared once all atoms move. Inside the host's bands these are rough, since they rest mostly on the perfect crystal's force constants, and are no sharp lines. A small v is a vacancy.", "notes": ["The perfect host's force constants were calculated with the PAW file In_d_GW in place of In_d.", "In the search this charge was stable over less than 0.15 eV of Fermi levels in HSE06 and not stable in r²SCAN, so it may not occur in equilibrium.", "HSE06 has no value for a mode that may mix strongly with others in that method, or that it found unstable.", "RPBE has no value for a mode that may mix strongly with others in that method, or that it found unstable."], "structure_in_r²SCAN": {"shape": "One C lies on a 4-fold site of O, with 4 In at 2.12 to 2.16 Å. One F lies 0.37 Å from a 4-fold site of O, with 4 In at 2.20 to 2.66 Å and 2 O at 2.62 to 2.74 Å. Those two atoms are 3.00 Å apart.", "point_group": "C1", "atoms_Å": {"C#1": "0.000 0.000 0.000", "F#2": "2.941 0.567 -0.232", "In#3": "1.364 -0.839 1.384", "In#4": "-1.044 -1.112 -1.476", "In#5": "1.007 1.415 -1.229", "In#6": "-1.065 1.341 1.317", "In#7": "4.080 1.401 1.450", "In#8": "4.102 -1.225 -0.852", "O#9": "5.426 0.038 0.409", "O#10": "2.606 2.358 -2.273", "O#11": "0.222 0.408 2.971", "O#12": "0.318 0.081 -2.962", "O#13": "0.329 2.879 0.413"}, "largest_force_left_eV/Å": 0.002}, "electrons_in_r²SCAN": {"net_spin_μB": 0, "least_gap_within_one_spin_at_the_k_point_eV": 1.28, "energies_of_other_net_spins_above_it_unrelaxed_eV": {"2 μB": 1.35}}, "top_of_the_host's_phonon_bands_in_r²SCAN": "628 cm⁻¹, from the force constants of a perfect cell of 160 sites. Those lack the long-range field of the longest longitudinal optical waves, which may lie higher, or in a gap. Without that field a gap among the optical bands can also close, and a mode in it then isn't listed.", "local_modes": [{"r²SCAN_wavenumber_cm⁻¹": 749, "degeneracy": 1, "lies": "19% above the host's phonon bands", "shares_of_its_kinetic_energy": {"C#1": 0.92}, "moves_for_a_longest_of_1": {"C#1": "0.37 0.15 0.92", "O#11": "-0.02 -0.02 -0.09", "O#12": "0.03 -0.02 -0.09", "O#13": "0.00 -0.05 0.02"}, "changes_of_bonds_with_those_moves": {"C#1–In#3": -0.82, "C#1–In#4": 0.94, "C#1–In#5": 0.27, "C#1–In#6": -0.49}, "direction_of_C#1's_move": "23° from a ⟨100⟩ direction", "isotopes_in_r²SCAN": [{"change": "¹³C in place of ¹²C at C#1", "wavenumber_cm⁻¹": 722, "shift_cm⁻¹": -27.1}], "by_method_cm⁻¹": {"r²SCAN": 749, "HSE06": 753, "PBEsol": 724, "RPBE": 752}, "methods'_range_as_%_of_their_mean": 3.9}, {"r²SCAN_wavenumber_cm⁻¹": 663, "degeneracy": 1, "lies": "6% above the host's phonon bands, but so near them that the longest longitudinal optical waves, which the cell lacks, may reach it", "shares_of_its_kinetic_energy": {"C#1": 0.57, "O#13": 0.2, "O#12": 0.07}, "moves_for_a_longest_of_1": {"C#1": "-0.05 -0.99 0.16", "In#5": "0.02 0.03 -0.03", "O#10": "-0.03 -0.03 0.04", "O#11": "-0.05 -0.08 0.00", "O#12": "0.17 -0.24 -0.06", "O#13": "0.24 0.41 0.20"}, "changes_of_bonds_with_those_moves": {"C#1–In#3": -0.5, "C#1–In#4": -0.46, "C#1–In#5": 0.82, "C#1–In#6": 0.52}, "direction_of_C#1's_move": "10° from a ⟨100⟩ direction", "isotopes_in_r²SCAN": [{"change": "¹³C in place of ¹²C at C#1", "wavenumber_cm⁻¹": 651, "shift_cm⁻¹": -12.1}, {"change": "¹⁸O in place of ¹⁶O at O#13", "wavenumber_cm⁻¹": 657, "shift_cm⁻¹": -6.0}], "by_method_cm⁻¹": {"r²SCAN": 663, "HSE06": 671, "PBEsol": 641, "RPBE": 658}, "methods'_range_as_%_of_their_mean": 4.6}, {"r²SCAN_wavenumber_cm⁻¹": 278, "degeneracy": 1, "lies": "in the gap between the host's phonon bands, from 259 to 290 cm⁻¹", "shares_of_its_kinetic_energy": {"F#2": 0.5, "O#11": 0.12, "In#7": 0.04, "O#9": 0.03, "O#12": 0.03, "In#8": 0.02}, "moves_for_a_longest_of_1": {"C#1": "-0.07 -0.01 0.00", "F#2": "-0.23 0.81 0.53", "In#7": "-0.04 -0.07 -0.08", "In#8": "0.04 -0.07 -0.02", "O#9": "-0.11 -0.15 -0.15", "O#10": "-0.01 0.06 -0.03", "O#11": "0.31 -0.43 -0.11", "O#12": "0.19 0.15 -0.03", "O#13": "0.03 -0.01 -0.04"}, "changes_of_bonds_with_those_moves": {"F#2–In#7": -0.7, "F#2–In#8": 1.01, "F#2–In#5": -0.29, "F#2–O#9": 0.14}, "direction_of_F#2's_move": "18° from a ⟨110⟩ direction", "isotopes_in_r²SCAN": [{"change": "¹⁸O in place of ¹⁶O at O#11", "wavenumber_cm⁻¹": 277, "shift_cm⁻¹": -0.8}], "by_method_cm⁻¹": {"r²SCAN": 278, "PBEsol": 270}, "methods'_range_as_%_of_their_mean": 2.8}], "light_atoms_in_r²SCAN": [{"atom": "C#1", "neighbours_Å": {"In#3": 2.116, "In#4": 2.123, "In#5": 2.127, "In#6": 2.16}, "principal_axes": [{"axis": "0.37 0.14 0.92", "force_constant_eV/Å²": 23.2, "own_wavenumber_cm⁻¹": 725, "quartiles_cm⁻¹": [750, 750, 750]}, {"axis": "0.07 0.98 -0.18", "force_constant_eV/Å²": 16.8, "own_wavenumber_cm⁻¹": 617, "quartiles_cm⁻¹": [610, 660, 660]}, {"axis": "0.93 -0.13 -0.35", "force_constant_eV/Å²": 13.7, "own_wavenumber_cm⁻¹": 557, "quartiles_cm⁻¹": [570, 580, 600]}]}, {"atom": "F#2", "neighbours_Å": {"In#7": 2.196, "In#8": 2.223, "In#5": 2.335, "O#9": 2.621, "In#3": 2.66, "O#10": 2.736}, "principal_axes": [{"axis": "-0.87 0.21 -0.44", "force_constant_eV/Å²": 9.88, "own_wavenumber_cm⁻¹": 376, "quartiles_cm⁻¹": [320, 350, 420]}, {"axis": "-0.09 0.82 0.57", "force_constant_eV/Å²": 5.85, "own_wavenumber_cm⁻¹": 289, "quartiles_cm⁻¹": [270, 280, 280]}, {"axis": "0.48 0.54 -0.69", "force_constant_eV/Å²": 3.1, "own_wavenumber_cm⁻¹": 211, "quartiles_cm⁻¹": [190, 190, 200]}]}], "bonds_by_method_Å": {"mean from C#1 to In#3, In#4, In#5 and In#6": {"r²SCAN": 2.132, "HSE06": 2.128, "PBEsol": 2.131, "RPBE": 2.125}, "mean from F#2 to In#7 and In#8": {"r²SCAN": 2.21, "HSE06": 2.21, "PBEsol": 2.216, "RPBE": 2.225}}, "host_crystal": {"primitive_cell_Å": ["5.0785 5.0785 5.0785", "5.0785 -5.0785 -5.0785", "-5.0785 5.0785 -5.0785"], "supercell_matrices": {"80 sites": [[1, 0, 1], [0, 1, 1], [-1, -1, 0]]}}, "run_times": ["r²SCAN relaxation, force constants and local modes, in VASP, in the small cell (80 atoms): 5,167 s on 16 vCPUs (AMD EPYC).", "HSE06 relaxation and displacements, in VASP, in the small cell (80 atoms): 3,869 s on 32 vCPUs (Intel Xeon).", "PBEsol relaxation and displacements, in VASP, in the small cell (80 atoms): 705 s on 16 vCPUs (AMD EPYC).", "RPBE relaxation and displacements, in VASP, in the small cell (80 atoms): 491 s on 16 vCPUs (AMD EPYC).", "r²SCAN single point at another spin, in VASP, in the small cell (80 atoms): 332 s on 16 vCPUs (AMD EPYC)."]}